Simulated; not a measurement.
{"material": "amorphous Si₇₃Al₂₁La₆ oxynitride with 35% N", "family": "silicate, aluminate and oxynitride glasses", "design": {"Al": 21, "Mg": 0, "Sr": 0, "La": 6, "Y": 0, "Sc": 0, "Ta": 0, "Ti": 0, "nitrogen": 35}, "nominal_atomic_percent": {"Si": 28.21, "Al": 8.12, "La": 2.32, "O": 39.88, "N": 21.47}, "method": "One small cell of this glass, which a learned potential quenched from the melt. r²SCAN in the DFT code relaxed the atoms without spin, in a cell whose volume the potential had set, and HSE06 was run on the result. A gap lies between a cell's highest filled and lowest empty levels at Γ, so tail and defect states count. The formation energy is from the elements' crystals and O₂ and N₂ molecules, with no correction. The quench is many orders of magnitude faster than any real melt's, and the glass has no hydrogen or pores, so a deposited film may be denser or lighter. This composition may crystallise, unmix or lose nitrogen when it is really melted.", "check_against_measurements": "None of these values has been checked against measurements.", "atoms_in_the_cell": {"Al": 7, "La": 2, "N": 17, "O": 32, "Si": 22}, "shows_crystalline_order": false, "formation_energy_ev_per_atom": -2.319, "r2scan_gap_ev": 3.451, "hse06_gap_ev": 4.998, "relaxation": {"converged": true, "steps": 13, "energy_change_ev": -0.096, "largest_force_left_ev_per_angstrom": 0.033}, "structure_from_the_learned_potential": {"cubic_cell_side_angstrom": 10.025, "positions_angstrom": {"Al": [[4.802, 4.613, 5.76], [10.022, 4.117, 2.759], [1.601, 4.533, 5.765], [4.316, 3.346, 8.654], [6.933, 0.182, 8.216], [4.035, 6.465, 7.262], [1.686, 9.556, 0.651]], "La": [[8.49, 5.212, 5.797], [6.581, 5.739, 9.606]], "N": [[6.157, 1.103, 6.617], [1.573, 1.303, 1.065], [5.692, 3.128, 9.883], [2.509, 7.543, 7.243], [3.941, 4.227, 4.066], [7.114, 2.37, 1.747], [8.023, 1.375, 9.065], [7.445, 6.754, 4.206], [1.006, 4.068, 1.176], [3.178, 5.914, 1.607], [0.718, 2.42, 8.624], [9.548, 2.328, 2.838], [8.518, 2.898, 6.71], [7.525, 1.169, 4.481], [7.789, 9.163, 6.84], [3.559, 2.017, 7.629], [4.627, 6.929, 3.363]], "O": [[7.891, 8.69, 9.359], [8.746, 5.25, 2.442], [2.135, 2.189, 3.534], [0.604, 5.512, 6.955], [0.62, 0.016, 3.255], [10.016, 7.825, 7.994], [2.34, 8.474, 2.263], [8.137, 0.002, 1.944], [1.625, 6.142, 9.373], [1.514, 2.846, 6.103], [7.992, 7.479, 1.505], [4.258, 1.714, 4.937], [8.324, 3.767, 9.398], [0.126, 8.84, 0.645], [3.156, 5.119, 6.333], [7.804, 6.51, 7.811], [4.732, 8.237, 1.028], [4.415, 2.252, 2.317], [5.309, 6.433, 5.849], [2.904, 9.129, 9.554], [6.352, 3.714, 5.496], [5.443, 9.823, 9.018], [4.996, 4.783, 7.814], [2.878, 3.75, 9.727], [9.976, 7.5, 3.318], [5.953, 8.899, 4.742], [1.894, 8.55, 4.909], [0.532, 4.725, 4.366], [1.521, 0.279, 6.949], [3.913, 9.604, 6.385], [4.832, 7.263, 8.692], [5.548, 4.673, 1.968]], "Si": [[1.417, 2.733, 0.164], [8.579, 8.89, 0.871], [7.33, 2.536, 0.027], [5.88, 7.282, 4.508], [9.016, 2.575, 8.288], [3.66, 2.594, 3.74], [8.513, 6.763, 2.915], [8.427, 8.022, 7.884], [5.588, 3.058, 1.577], [4.287, 5.307, 2.846], [3.713, 7.515, 2.046], [1.198, 6.733, 7.89], [4.422, 1.122, 6.45], [1.819, 1.876, 7.326], [4.44, 8.68, 9.474], [8.104, 1.438, 2.822], [7.199, 2.328, 5.816], [6.977, 9.879, 5.522], [1.146, 8.566, 3.504], [2.133, 5.121, 0.508], [2.395, 9.005, 6.421], [0.965, 1.496, 2.669]]}}, "structure_relaxed_by_dft": {"cubic_cell_side_angstrom": 10.025, "positions_angstrom": {"Al": [[4.763, 4.626, 5.544], [0.011, 4.111, 2.793], [1.639, 4.498, 5.77], [4.29, 3.368, 8.695], [6.938, 0.183, 8.228], [4.086, 6.431, 7.315], [1.682, 9.58, 0.621]], "La": [[8.54, 5.213, 5.784], [6.546, 5.741, 9.63]], "N": [[6.151, 1.113, 6.631], [1.542, 1.318, 1.061], [5.686, 3.059, 9.871], [2.535, 7.513, 7.23], [3.871, 4.224, 3.962], [7.129, 2.352, 1.737], [8.049, 1.364, 9.05], [7.466, 6.815, 4.228], [0.983, 4.092, 1.19], [3.201, 5.944, 1.534], [0.716, 2.445, 8.615], [9.547, 2.32, 2.879], [8.478, 2.92, 6.712], [7.489, 1.169, 4.483], [7.74, 9.148, 6.847], [3.546, 2.044, 7.646], [4.66, 6.903, 3.312]], "O": [[7.89, 8.66, 9.369], [8.719, 5.218, 2.573], [2.12, 2.163, 3.529], [0.644, 5.494, 6.941], [0.612, 10.012, 3.232], [10.011, 7.831, 7.921], [2.367, 8.48, 2.267], [8.17, 10.015, 1.94], [1.603, 6.132, 9.347], [1.49, 2.811, 6.084], [8.044, 7.459, 1.522], [4.228, 1.765, 4.977], [8.322, 3.754, 9.413], [0.145, 8.825, 0.61], [3.235, 5.017, 6.373], [7.808, 6.488, 7.802], [4.76, 8.286, 1.032], [4.428, 2.189, 2.324], [5.301, 6.392, 5.808], [2.913, 9.158, 9.542], [6.303, 3.712, 5.478], [5.453, 9.928, 9.076], [4.938, 4.926, 8.099], [2.848, 3.743, 9.756], [10.02, 7.469, 3.335], [5.898, 8.904, 4.749], [1.922, 8.566, 4.918], [0.582, 4.729, 4.378], [1.53, 0.271, 6.971], [3.922, 9.623, 6.407], [4.876, 7.385, 8.662], [5.528, 4.626, 1.925]], "Si": [[1.394, 2.75, 0.171], [8.602, 8.868, 0.868], [7.331, 2.514, 0.014], [5.889, 7.29, 4.497], [9.012, 2.592, 8.279], [3.645, 2.56, 3.712], [8.536, 6.766, 2.941], [8.405, 8.005, 7.88], [5.586, 2.998, 1.558], [4.274, 5.305, 2.761], [3.735, 7.537, 2.02], [1.194, 6.734, 7.864], [4.414, 1.147, 6.483], [1.812, 1.878, 7.326], [4.469, 8.752, 9.483], [8.105, 1.423, 2.824], [7.169, 2.339, 5.82], [6.927, 9.886, 5.533], [1.172, 8.555, 3.514], [2.113, 5.134, 0.489], [2.413, 9.001, 6.442], [0.946, 1.471, 2.676]]}}, "run_times": ["a learned potential's quench at 7 K/ps in LAMMPS, 4 melts to a run, 4 runs (401 atoms): 4,833 to 5,341 s each on 4 vCPUs (AMD EPYC).", "a learned potential's quench of 6 small cells in LAMMPS (80 atoms): 293 s on 4 vCPUs (AMD EPYC).", "r²SCAN relaxation, 6 runs (80 to 83 atoms): 22 to 35 s each on 16 vCPUs (AMD EPYC).", "r²SCAN single point, 6 runs (80 to 83 atoms): 5 to 10 s each on 16 vCPUs (AMD EPYC).", "HSE06 single point, 6 runs (80 to 83 atoms): 10 to 26 s each on 16 vCPUs (AMD EPYC, Intel Xeon)."]}